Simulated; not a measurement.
{"subject": "Diffusion of Cl in place of Si, with one Si vacancy, along the (114)[1-10] symmetric tilt boundary of MoSi2 (C11b)", "series": ["Vacancies, alone or with a guest, diffusing along the (114)[1-10] symmetric tilt boundary of MoSi2 (C11b), in which the moving element changes", "Diffusion of Cl in place of Si, with one Si vacancy, along grain boundaries of MoSi2 (C11b), in which the boundary changes"], "method": "Plane-wave PAW r²SCAN, at a cutoff of 450 eV, with no spin–orbit coupling, zero-point energy, tunnelling or entropy. The periodic cell has 144 sites and one defect, 9.1 Å from its images. Its size is fixed, as are the atoms at its second boundary, 12.0 Å away. The perfect crystal's cell has 81 sites, and meshes that are about as dense. The perfect crystal's lowest form was also relaxed in r²SCAN in a cell of 432 sites. That changes its lowest energy by -0.29 eV in r²SCAN, -0.27 eV in PBEsol and -0.32 eV in RPBE, and the segregation energies count from there. The perfect crystal's barriers are still the smaller cell's. A learned potential proposed the defect's forms and the hops between them, some of several atoms at once, within about 4.5 Å of the boundary. An optimiser of ours then relaxed on r²SCAN's forces the forms that might be lowest, and the forms and saddles of the lowest routes, aiming at 0.03 eV/Å, on 4 k-points and with a Gaussian smearing of 0.25 eV. Those runs had no spin. It passed by those of the host's hops that the potential, corrected by the case's DFT results, put about 0.3 eV or more under their route's top. Hops in which atoms pass from site to site in a ring round the cell, or that take an antisite about half its width from the rest of the defect, were left out. Each relaxed hop was traced from end to end, in steps that move no atom by more than about 1 Å, so a short one may have no points but its ends and its top. No frequencies were calculated. Each energy is a single point on 29 k-points, with a search for lower electronic states, extrapolated from a smearing of 0.15 eV. There the program solves a few k-points and interpolates to the rest, and the search's trials take a coarser mesh. The other methods are such single points on r²SCAN's deciding structures, on 29 k-points, scaled to their own volume of MoSi2: PBEsol (390 eV, lengths × 0.9978) and RPBE (390 eV, lengths × 1.0101). Lengths, charges and moments are r²SCAN's. A route is a chain of hops that carries Cl on without end, at least partly along the named direction, and its migration barrier is its highest point over that defect's lowest form. A guest and its vacancy or extra atom travel together, within about half the cell's width, so routes on which they part are left out. Of the host's atoms only Si was sent from site to site, so forms and routes with antisites weren't sought, though any that turned up count. They could raise or lower the barrier. Each migration barrier counts from the lowest state in its own cell, so where the boundary binds the mover it can have a higher one than the crystal and still carry more.", "known_errors": "In random cases without a gap, a second search, twice as hard and on another potential, changed the easiest direction's value by 0.03 eV on average (2% of the mean value), and by over 0.1 eV in 4 of 32, and the other direction's by 0.02 eV on average (1% of the mean value), and by over 0.1 eV in 3 of 32. In tests, mostly of metals' grain boundaries, a new search in a cell of about twice the area changed the easiest direction's value by 0.15 eV on average (8% of the mean value), and by over 0.1 eV in 7 of 12, and the other direction's by 0.13 eV on average (6% of the mean value), and by over 0.1 eV in 3 of 11. One ordered boundary or interface at 0 K isn't a real one, which is more disordered and has many routes. In MoSi2 and WSi2 a defect's energy can converge slowly with the cell's size. So a weak binding's sign may differ at a lower coverage. ", "lab_check": "Too few measurements could be compared to pass or fail our migration barriers in conducting compounds. The mean error of r²SCAN was 1.56 eV for 3 loosely measured activation energies of guests in films of TiN (205% of their size, with all of ours too high). Such measurements disagree widely, and a film may have open gaps between its grains.", "clean_boundary": {"method": "r²SCAN", "crystal": "C11b", "disorientation_deg": 81.73, "energy_J_m2": 1.927, "excess_volume_A": 0.18, "work_of_separation_J_m2": 3.55, "roomiest_hole_radius_A": 2.0, "roomiest_hole_radius_in_the_bulk_A": 1.73, "repeat_in_coincidence_cells": 1, "found_by": "A search of 1,201 trials on interatomic potentials, ranked by the learned PET-MAD, varied the grains' slide, the boundary's number of atoms and its repeat, at the crystal's composition. r²SCAN relaxed the lowest candidates, and this is the lowest of those that ended soundly, or the simplest that ties with it."}, "in_the_perfect_crystal": [{"defect": "Cl in place of Si, with one Si vacancy", "searched": {"PET-MAD": {"starts": 42, "forms": 12, "paths": 19}, "r²SCAN": {"forms": 3, "paths": 2}}, "forms": [{"form": "A", "Cl": {"neighbours_A": {"Mo": [2.43, 2.43, 2.43, 2.43]}, "next_atom_beyond_those_A": 3.02, "Voronoi_volume_A3": 16.5, "from_the_nearest_Si_site_A": 0.59, "Bader_charge_e": -0.71}, "emptiest_Si_site_before_it_was_emptied": {"neighbours_A": {"Si": [2.58, 2.63, 2.63, 2.63, 2.63, 3.2, 3.2, 3.2, 3.2], "Mo": [2.6, 2.6, 2.6, 2.6, 2.62]}, "next_atom_beyond_those_A": 4.11, "Voronoi_volume_A3": 13.4}, "nearest_atom_to_that_site_now_A": 1.98, "Cl_to_that_A": 1.98, "over_the_lowest_form_eV": {"r²SCAN": 0.0}}, {"form": "B", "Cl": {"neighbours_A": {"Mo": [2.41, 2.49, 2.68, 2.69, 3.11], "Si": [2.66, 2.67, 2.84, 2.93, 3.0, 3.0]}, "next_atom_beyond_those_A": 3.44, "Voronoi_volume_A3": 16.1, "from_the_nearest_Si_site_A": 0.42, "Bader_charge_e": -0.68}, "emptiest_Si_site_before_it_was_emptied": {"neighbours_A": {"Si": [2.58, 2.63, 2.63, 2.63, 2.63, 3.2, 3.2, 3.2, 3.2], "Mo": [2.6, 2.6, 2.6, 2.6, 2.62]}, "next_atom_beyond_those_A": 4.11, "Voronoi_volume_A3": 13.4}, "nearest_atom_to_that_site_now_A": 2.21, "Cl_to_that_A": 2.21, "over_the_lowest_form_eV": {"r²SCAN": 0.45}}, {"form": "C", "Cl": {"neighbours_A": {"Mo": [2.54, 2.54, 2.56, 2.56, 2.69], "Si": [2.64, 2.74, 2.74, 2.8, 2.8]}, "next_atom_beyond_those_A": 3.23, "Voronoi_volume_A3": 14.2, "from_the_nearest_Si_site_A": 0.08, "Bader_charge_e": -0.72}, "emptiest_Si_site_before_it_was_emptied": {"neighbours_A": {"Si": [2.58, 2.63, 2.63, 2.63, 2.63, 3.2, 3.2, 3.2, 3.2], "Mo": [2.6, 2.6, 2.6, 2.6, 2.62]}, "next_atom_beyond_those_A": 4.11, "Voronoi_volume_A3": 13.4}, "nearest_atom_to_that_site_now_A": 2.45, "Cl_to_that_A": 3.15, "over_the_lowest_form_eV": {"r²SCAN": 0.92}}], "main_hops": [{"hop": 1, "between_forms": ["B", "B"], "atoms_that_move_A": [["Cl", 1.8]], "Cl_at_the_top": {"neighbours_A": {"Mo": [2.32, 2.32], "Si": [2.71, 2.72, 2.73, 2.73]}, "next_atom_beyond_those_A": 3.25, "Voronoi_volume_A3": 17.3, "Bader_charge_e": -0.69}, "top_over_its_two_ends_eV": {"r²SCAN": [0.76, 0.76]}, "top_over_the_lowest_form_eV": {"r²SCAN": 1.21}}, {"hop": 2, "between_forms": ["B", "C"], "atoms_that_move_A": [["Si", 2.57]], "Si_at_the_top": {"neighbours_A": {"Si": [2.33, 2.4], "Mo": [2.37, 2.44, 2.67], "Cl": [2.88]}, "next_atom_beyond_those_A": 3.09, "Voronoi_volume_A3": 16.4, "Bader_charge_e": 0.0}, "top_over_its_two_ends_eV": {"r²SCAN": [1.07, 0.61]}, "top_over_the_lowest_form_eV": {"r²SCAN": 1.52}}], "lowest_route_in_any_direction": {"hops_in_a_repeat": 10, "repeat_A": 4.53, "highest_hop": 2, "migration_barrier_eV": {"r²SCAN": 1.52, "PBEsol": 1.41, "RPBE": 1.37}}}], "at_the_boundary": [{"defect": "Cl in place of Si, with one Si vacancy", "searched": {"PET-MAD": {"starts": 292, "forms": 251, "paths": 376}, "r²SCAN": {"forms": 32, "paths": 20, "further_tops_looked_at": 11}}, "forms": [{"form": "A", "Cl": {"height_A": 0.42, "neighbours_A": {"Mo": [2.38, 2.4, 2.42]}, "next_atom_beyond_those_A": 2.94, "Voronoi_volume_A3": 18.0, "from_the_nearest_Si_site_A": 1.1, "Bader_charge_e": -0.65}, "emptiest_Si_site_before_it_was_emptied": {"height_A": 0.24, "neighbours_A": {"Si": [2.28, 2.34, 2.5, 2.51, 2.7], "Mo": [2.46, 2.52, 2.66]}, "next_atom_beyond_those_A": 2.99, "Voronoi_volume_A3": 13.2}, "nearest_atom_to_that_site_now_A": 1.45, "Cl_to_that_A": 1.45, "over_the_lowest_form_eV": {"r²SCAN": 0.0}}, {"form": "B", "Cl": {"height_A": 0.55, "neighbours_A": {"Mo": [2.33, 2.39, 2.47]}, "next_atom_beyond_those_A": 2.95, "Voronoi_volume_A3": 17.4, "from_the_nearest_Si_site_A": 0.45, "Bader_charge_e": -0.64}, "emptiest_Si_site_before_it_was_emptied": {"height_A": 0.24, "neighbours_A": {"Si": [2.28, 2.34, 2.5, 2.51, 2.7], "Mo": [2.46, 2.52, 2.66]}, "next_atom_beyond_those_A": 2.99, "Voronoi_volume_A3": 13.2}, "nearest_atom_to_that_site_now_A": 1.55, "Cl_to_that_A": 4.88, "host_atoms_well_off_their_sites": 2, "over_the_lowest_form_eV": {"r²SCAN": 0.02}}, {"form": "C", "Cl": {"height_A": 0.41, "neighbours_A": {"Mo": [2.33, 2.4, 2.47]}, "next_atom_beyond_those_A": 2.94, "Voronoi_volume_A3": 17.4, "from_the_nearest_Si_site_A": 1.05, "Bader_charge_e": -0.64}, "emptiest_Si_site_before_it_was_emptied": {"height_A": 0.24, "neighbours_A": {"Si": [2.28, 2.34, 2.5, 2.51, 2.7], "Mo": [2.46, 2.52, 2.66]}, "next_atom_beyond_those_A": 2.99, "Voronoi_volume_A3": 13.2}, "nearest_atom_to_that_site_now_A": 1.49, "Cl_to_that_A": 1.49, "host_atoms_well_off_their_sites": 2, "over_the_lowest_form_eV": {"r²SCAN": 0.05}}, {"form": "D", "Cl": {"height_A": 0.43, "neighbours_A": {"Mo": [2.32, 2.38, 2.55], "Si": [2.49, 2.52, 2.57]}, "next_atom_beyond_those_A": 2.96, "Voronoi_volume_A3": 14.7, "from_the_nearest_Si_site_A": 0.54, "Bader_charge_e": -0.82}, "emptiest_Si_site_before_it_was_emptied": {"height_A": 0.24, "neighbours_A": {"Si": [2.28, 2.34, 2.5, 2.51, 2.7], "Mo": [2.46, 2.52, 2.66]}, "next_atom_beyond_those_A": 2.99, "Voronoi_volume_A3": 13.2}, "nearest_atom_to_that_site_now_A": 1.54, "Cl_to_that_A": 4.08, "host_atoms_well_off_their_sites": 1, "over_the_lowest_form_eV": {"r²SCAN": 1.11}}, {"form": "E", "Cl": {"height_A": 0.41, "neighbours_A": {"Mo": [2.27, 2.32, 2.39], "Si": [2.42]}, "next_atom_beyond_those_A": 2.99, "Voronoi_volume_A3": 15.7, "from_the_nearest_Si_site_A": 1.26}, "emptiest_Si_site_before_it_was_emptied": {"height_A": 0.24, "neighbours_A": {"Si": [2.28, 2.34, 2.5, 2.51, 2.7], "Mo": [2.46, 2.52, 2.66]}, "next_atom_beyond_those_A": 2.99, "Voronoi_volume_A3": 13.2}, "nearest_atom_to_that_site_now_A": 1.61, "Cl_to_that_A": 5.15, "host_atoms_well_off_their_sites": 2, "over_the_lowest_form_eV": {"r²SCAN": 1.45}}, {"form": "F", "Cl": {"height_A": 0.41, "neighbours_A": {"Mo": [2.28, 2.32, 2.39], "Si": [2.42]}, "next_atom_beyond_those_A": 2.98, "Voronoi_volume_A3": 15.7, "from_the_nearest_Si_site_A": 1.29}, "emptiest_Si_site_before_it_was_emptied": {"height_A": 0.24, "neighbours_A": {"Si": [2.28, 2.34, 2.5, 2.51, 2.7], "Mo": [2.46, 2.52, 2.66]}, "next_atom_beyond_those_A": 2.99, "Voronoi_volume_A3": 13.2}, "nearest_atom_to_that_site_now_A": 1.85, "Cl_to_that_A": 5.13, "host_atoms_well_off_their_sites": 1, "over_the_lowest_form_eV": {"r²SCAN": 1.51}}, {"form": "G", "Cl": {"height_A": 1.41, "neighbours_A": {"Mo": [2.32, 2.45, 2.46, 2.52], "Si": [2.34]}, "next_atom_beyond_those_A": 2.88, "Voronoi_volume_A3": 14.7, "from_the_nearest_Si_site_A": 0.75, "Bader_charge_e": -0.81}, "emptiest_Si_site_before_it_was_emptied": {"height_A": 0.73, "neighbours_A": {"Si": [2.39, 2.44, 2.5, 2.51, 2.86, 2.94], "Mo": [2.47, 2.6, 2.6, 2.69]}, "next_atom_beyond_those_A": 3.25, "Voronoi_volume_A3": 13.4}, "nearest_atom_to_that_site_now_A": 1.94, "Cl_to_that_A": 3.48, "host_atoms_well_off_their_sites": 2, "over_the_lowest_form_eV": {"r²SCAN": 2.83}}, {"form": "H", "Cl": {"height_A": 0.87, "neighbours_A": {"Si": [2.16, 2.57, 2.61], "Mo": [2.27, 2.36]}, "next_atom_beyond_those_A": 2.89, "Voronoi_volume_A3": 15.0, "from_the_nearest_Si_site_A": 1.45, "Bader_charge_e": -0.95}, "emptiest_Si_site_before_it_was_emptied": {"height_A": 0.73, "neighbours_A": {"Si": [2.39, 2.44, 2.5, 2.51, 2.86, 2.94], "Mo": [2.47, 2.6, 2.6, 2.69]}, "next_atom_beyond_those_A": 3.25, "Voronoi_volume_A3": 13.4}, "nearest_atom_to_that_site_now_A": 1.56, "Cl_to_that_A": 3.91, "host_atoms_well_off_their_sites": 2, "over_the_lowest_form_eV": {"r²SCAN": 3.63}}], "main_hops": [{"hop": 1, "between_forms": ["D", "F"], "atoms_that_move_A": [["Cl", 1.38], ["Si", 1.33]], "Cl_at_the_top": {"height_A": 0.42, "neighbours_A": {"Mo": [2.23, 2.24], "Si": [2.24]}, "next_atom_beyond_those_A": 2.78, "Voronoi_volume_A3": 15.4, "Bader_charge_e": -0.84}, "top_over_its_two_ends_eV": {"r²SCAN": [0.84, 0.44]}, "top_over_the_lowest_form_eV": {"r²SCAN": 1.95}}, {"hop": 2, "between_forms": ["E", "C"], "atoms_that_move_A": [["Si", 2.35], ["Si", 2.31], ["Si", 2.09]], "Si_at_the_top": {"height_A": 1.82, "neighbours_A": {"Si": [2.44, 2.45, 2.5, 2.68, 2.75], "Mo": [2.52, 2.53, 2.55]}, "next_atom_beyond_those_A": 3.1, "Voronoi_volume_A3": 14.2}, "top_over_its_two_ends_eV": {"r²SCAN": [1.09, 2.49]}, "top_over_the_lowest_form_eV": {"r²SCAN": 2.55}}, {"hop": 3, "between_forms": ["H", "one that isn't listed"], "atoms_that_move_A": [["Si", 1.54], ["Si", 1.48]], "Si_at_the_top": {"height_A": 0.47, "neighbours_A": {"Si": [2.4, 2.43, 2.44, 2.72], "Mo": [2.4, 2.59, 2.85, 3.0]}, "next_atom_beyond_those_A": 3.18, "Voronoi_volume_A3": 15.2, "Bader_charge_e": -0.12}, "top_over_the_lowest_form_eV": {"r²SCAN": 4.01}}, {"hop": 4, "between_forms": ["G", "H"], "atoms_that_move_A": [["Si", 1.84], ["Cl", 1.47]], "Cl_at_the_top": {"height_A": 0.86, "neighbours_A": {"Mo": [2.3, 2.42], "Si": [2.31, 2.54, 2.73]}, "next_atom_beyond_those_A": 2.92, "Voronoi_volume_A3": 15.9, "Bader_charge_e": -0.84}, "top_over_its_two_ends_eV": {"r²SCAN": [1.22, 0.43]}, "top_over_the_lowest_form_eV": {"r²SCAN": 4.06}}], "lowest_route_along_[1-10]": {"hops_in_a_repeat": 11, "repeat_A": {"[1-10]": 4.53, "[22-1]": 0.0}, "highest_hop": 2, "migration_barrier_eV": {"r²SCAN": 2.55, "PBEsol": 2.28, "RPBE": 2.27}}, "lowest_route_along_[22-1]": {"highest_hop": 4, "migration_barrier_eV": {"r²SCAN": 4.06, "PBEsol": 3.91, "RPBE": 3.68}}}], "result": {"in the perfect crystal": {"migration_barrier_eV": {"r²SCAN": 1.52, "PBEsol": 1.41, "RPBE": 1.37}}, "along [1-10]": {"migration_barrier_eV": {"r²SCAN": 2.55, "PBEsol": 2.28, "RPBE": 2.27}}, "along [22-1]": {"migration_barrier_eV": {"r²SCAN": 4.06, "PBEsol": 3.91, "RPBE": 3.68}}, "segregation_energy_eV_negative_if_bound": {"r²SCAN": -3.22, "PBEsol": -3.19, "RPBE": -3.02}, "easiest_top_over_the_lowest_state_in_the_perfect_crystal_eV": {"r²SCAN": -0.67, "PBEsol": -0.92, "RPBE": -0.76}, "easiest_direction_less_the_perfect_crystal_eV": {"r²SCAN": 1.03, "PBEsol": 0.87, "RPBE": 0.9}, "agreement": "The methods agree on the sign. In r²SCAN, PBEsol and RPBE the migration barrier is higher along the boundary. They span 0.16 eV, or 16% of the largest.", "with_the_segregation_energy_counted": {"about": "That difference plus the segregation energy is the change in the activation energy of the flux that this defect carries, while it's dilute and in equilibrium with the perfect crystal. A strongly bound one soon fills its sites, and then gains less. Another defect may carry more.", "easiest_direction_less_the_perfect_crystal_eV": {"r²SCAN": -2.19, "PBEsol": -2.33, "RPBE": -2.13}, "agreement": "The methods agree on the sign. In r²SCAN, PBEsol and RPBE that flux has a lower activation energy along the boundary. They span 0.20 eV, or 9% of the largest."}, "log10_rates": {"about": "The common logarithm of (kT/h) exp(−E/kT), per second, with that migration barrier as E. The prefactor is assumed, and entropies and correlation are left out, so it may be off by a few powers of ten. It's for a defect that is already there.", "at_100_C": {"easiest direction": {"r²SCAN": -21.5, "PBEsol": -17.9, "RPBE": -17.8, "spread": 3.7}, "perfect crystal": {"r²SCAN": -7.6, "PBEsol": -6.2, "RPBE": -5.6, "spread": 2.0}}, "at_400_C": {"easiest direction": {"r²SCAN": -5.9, "PBEsol": -3.9, "RPBE": -3.8, "spread": 2.1}, "perfect crystal": {"r²SCAN": 1.8, "PBEsol": 2.6, "RPBE": 2.9, "spread": 1.1}}}}, "structures": {"of": "Cl in place of Si, with one Si vacancy, at the boundary, relaxed in r²SCAN", "cell_A": [[6.792, -5.9819, 0.0], [6.792, 5.9819, 0.0], [0.0, 0.0, 24.0344]], "boundary_at_z_A": 12.02, "symbols": "Mo Mo Mo Mo Mo Mo Si Si Si Si Si Si Si Si Si Si Si Si Si Si Si Si Si Si Mo Mo Mo Mo Mo Mo Mo Mo Mo Mo Mo Mo Mo Mo Mo Mo Mo Mo Mo Mo Mo Mo Mo Mo Mo Mo Mo Mo Mo Mo Mo Mo Mo Mo Mo Mo Mo Mo Mo Mo Mo Mo Si Si Si Si Si Si Si Si Si Si Si Si Si Si Si Si Si Si Si Si Si Si Si Si Si Si Si Si Si Si Si Si Si Si Si Si Si Si Si Si Si Si Si Si Si Si Si Si Si Si Si Si Si Si Si Si Si Si Si Si Si Si Si Si Si Si Si Si Si Si Si Si Si Si Si Si Cl", "lowest_form_A": [[0.06, 5.03, 0.49], [-0.24, 0.86, 22.92], [4.58, 5.03, 0.49], [4.29, 0.86, 22.92], [9.11, 5.03, 0.49], [8.82, 0.86, 22.92], [0.8, 2.63, 0.24], [2.66, 1.52, 0.98], [2.45, 4.25, 1.65], [2.05, 0.12, 22.04], [-0.24, 3.44, 22.35], [2.27, 4.42, 23.31], [5.33, 2.63, 0.24], [7.18, 1.52, 0.98], [6.98, 4.25, 1.65], [6.58, 0.12, 22.04], [4.29, 3.44, 22.35], [6.79, 4.42, 23.31], [9.86, 2.63, 0.24], [11.71, 1.52, 0.98], [11.51, 4.25, 1.65], [11.11, 0.12, 22.04], [8.82, 3.44, 22.35], [11.32, 4.42, 23.31], [0.24, 0.78, 2.06], [2.45, 2.51, 3.51], [0.19, 4.21, 4.98], [-2.08, 5.94, 6.45], [2.43, 1.66, 7.97], [0.15, 3.36, 9.34], [2.36, 5.12, 10.94], [2.2, 0.9, 12.52], [2.07, 5.22, 14.12], [-0.15, 3.44, 15.62], [2.09, 1.75, 17.01], [4.34, 0.05, 18.5], [-0.19, 4.33, 19.99], [2.07, 2.63, 21.43], [4.76, 0.78, 2.06], [6.98, 2.51, 3.51], [4.72, 4.22, 4.99], [2.45, 5.93, 6.47], [6.96, 1.65, 7.95], [4.69, 3.37, 9.44], [7.01, 5.11, 10.91], [6.84, 0.84, 12.48], [6.58, 5.17, 14.06], [4.37, 3.46, 15.53], [6.6, 1.75, 17.01], [8.87, 0.05, 18.5], [4.34, 4.33, 19.98], [6.6, 2.63, 21.43], [9.29, 0.78, 2.06], [11.51, 2.51, 3.51], [9.25, 4.21, 4.98], [6.97, 5.93, 6.47], [11.49, 1.64, 7.96], [9.22, 3.34, 9.37], [11.47, 5.16, 10.84], [11.31, 0.94, 12.51], [11.1, 5.18, 14.1], [8.88, 3.44, 15.53], [11.14, 1.76, 17.01], [13.4, 0.04, 18.49], [8.86, 4.33, 19.99], [11.13, 2.63, 21.43], [0.16, 3.35, 2.55], [0.2, 5.93, 3.0], [2.46, 5.08, 4.05], [0.18, 1.65, 4.49], [2.44, 0.8, 5.51], [2.45, 3.36, 5.98], [0.18, 2.51, 6.99], [0.18, 5.08, 7.44], [2.44, 4.22, 8.5], [0.17, 0.79, 8.91], [0.12, 5.89, 9.89], [2.35, 2.59, 10.48], [0.08, 1.61, 11.3], [-0.08, 1.69, 13.66], [2.09, 2.64, 14.52], [2.12, 0.02, 15.02], [-0.16, 0.88, 16.07], [2.09, 4.32, 16.52], [-0.18, 5.18, 17.53], [-0.18, 2.62, 17.99], [2.07, 3.46, 19.02], [2.07, 0.89, 19.49], [-0.2, 1.74, 20.49], [2.06, 5.2, 20.93], [4.69, 3.35, 2.56], [4.73, 5.93, 3.01], [6.98, 5.08, 4.05], [4.71, 1.65, 4.49], [6.98, 0.79, 5.5], [6.97, 3.36, 5.97], [4.7, 2.53, 7.02], [4.7, 5.09, 7.49], [6.96, 4.24, 8.48], [4.68, 0.81, 8.9], [4.71, 5.87, 10.04], [7.04, 2.52, 10.33], [4.44, 1.57, 11.3], [5.96, 3.3, 12.23], [4.16, 4.44, 13.06], [4.33, 1.68, 13.68], [6.66, 2.58, 14.56], [6.56, -0.01, 15.05], [4.34, 0.88, 16.07], [6.62, 4.31, 16.5], [4.35, 5.18, 17.52], [4.34, 2.61, 17.99], [6.6, 3.46, 19.02], [6.6, 0.89, 19.49], [4.33, 1.74, 20.49], [6.59, 5.19, 20.93], [9.22, 3.35, 2.56], [9.26, 5.94, 3.01], [11.51, 5.08, 4.05], [9.24, 1.65, 4.49], [11.5, 0.79, 5.51], [11.5, 3.36, 5.97], [9.23, 2.52, 6.99], [9.23, 5.09, 7.46], [11.48, 4.24, 8.44], [9.24, 0.78, 8.91], [9.24, 5.88, 9.99], [11.56, 2.56, 10.35], [9.13, 1.62, 11.29], [10.7, 3.38, 12.36], [8.72, 4.46, 12.94], [8.94, 1.73, 13.67], [11.28, 2.64, 14.58], [11.16, 0.05, 15.04], [8.88, 0.89, 16.08], [11.15, 4.32, 16.52], [8.87, 5.18, 17.52], [8.87, 2.61, 17.99], [11.13, 3.46, 19.02], [11.13, 0.89, 19.49], [8.86, 1.74, 20.49], [11.12, 5.19, 20.93], [0.56, 4.47, 12.44]], "top_of_the_easiest_route_A": [[0.06, 5.03, 0.49], [-0.24, 0.86, 22.92], [4.58, 5.03, 0.49], [4.29, 0.86, 22.92], [9.11, 5.03, 0.49], [8.82, 0.86, 22.92], [0.8, 2.63, 0.24], [2.66, 1.52, 0.98], [2.45, 4.25, 1.65], [2.05, 0.12, 22.04], [-0.24, 3.44, 22.35], [2.27, 4.42, 23.31], [5.33, 2.63, 0.24], [7.18, 1.52, 0.98], [6.98, 4.25, 1.65], [6.58, 0.12, 22.04], [4.29, 3.44, 22.35], [6.79, 4.42, 23.31], [9.86, 2.63, 0.24], [11.71, 1.52, 0.98], [11.51, 4.25, 1.65], [11.11, 0.12, 22.04], [8.82, 3.44, 22.35], [11.32, 4.42, 23.31], [0.24, 0.78, 2.06], [2.46, 2.5, 3.51], [0.21, 4.21, 4.98], [-2.07, 5.93, 6.47], [2.47, 1.64, 7.97], [0.2, 3.35, 9.34], [2.52, 5.06, 10.83], [2.33, 0.88, 12.46], [2.09, 5.27, 14.16], [-0.24, 3.48, 15.55], [2.06, 1.74, 17.07], [4.33, 0.05, 18.49], [-0.2, 4.34, 20.0], [2.07, 2.63, 21.44], [4.77, 0.78, 2.06], [6.99, 2.51, 3.52], [4.74, 4.21, 4.99], [2.47, 5.92, 6.46], [6.98, 1.65, 7.98], [4.71, 3.37, 9.45], [6.95, 5.13, 10.96], [6.83, 0.82, 12.49], [6.56, 5.26, 14.05], [4.38, 3.44, 15.55], [6.6, 1.76, 17.0], [8.86, 0.04, 18.5], [4.33, 4.33, 19.99], [6.6, 2.63, 21.43], [9.3, 0.78, 2.06], [11.52, 2.5, 3.51], [9.26, 4.21, 5.0], [7.0, 5.92, 6.48], [11.52, 1.65, 7.94], [9.24, 3.33, 9.46], [11.53, 5.11, 10.89], [11.31, 0.99, 12.45], [11.07, 5.14, 14.06], [8.86, 3.47, 15.54], [11.12, 1.76, 17.04], [13.38, 0.05, 18.5], [8.86, 4.34, 19.99], [11.12, 2.63, 21.44], [0.17, 3.34, 2.55], [0.21, 5.93, 3.01], [2.47, 5.08, 4.04], [0.2, 1.65, 4.49], [2.46, 0.78, 5.51], [2.47, 3.35, 5.97], [0.2, 2.51, 6.98], [0.2, 5.08, 7.43], [2.47, 4.2, 8.44], [0.22, 0.78, 8.93], [0.16, 5.88, 9.89], [2.41, 2.52, 10.42], [0.14, 1.61, 11.35], [-1.2, 3.36, 12.93], [0.39, 1.74, 13.84], [2.83, 3.0, 13.61], [2.1, 0.06, 15.05], [-0.2, 0.92, 16.07], [2.06, 4.24, 16.46], [-0.18, 5.19, 17.52], [-0.19, 2.62, 17.99], [2.06, 3.46, 19.01], [2.06, 0.91, 19.47], [-0.2, 1.75, 20.49], [2.05, 5.19, 20.93], [4.7, 3.34, 2.56], [4.74, 5.93, 3.01], [7.0, 5.08, 4.06], [4.73, 1.65, 4.49], [6.99, 0.79, 5.51], [6.99, 3.36, 5.99], [4.73, 2.51, 7.01], [4.74, 5.08, 7.46], [6.99, 4.22, 8.53], [4.7, 0.8, 8.93], [4.75, 5.91, 9.97], [8.99, 1.46, 11.24], [4.63, 1.65, 11.32], [6.92, 2.6, 10.52], [4.76, 4.37, 12.13], [4.65, 1.57, 13.66], [6.65, 2.68, 14.5], [6.59, -0.0, 15.05], [4.3, 0.91, 16.06], [6.58, 4.35, 16.48], [4.32, 5.18, 17.51], [4.32, 2.63, 17.97], [6.58, 3.46, 19.01], [6.58, 0.9, 19.48], [4.32, 1.74, 20.48], [6.58, 5.2, 20.92], [9.23, 3.35, 2.56], [9.27, 5.93, 3.01], [11.52, 5.08, 4.05], [9.25, 1.65, 4.49], [11.53, 0.78, 5.5], [11.52, 3.36, 5.97], [9.26, 2.51, 7.0], [9.25, 5.08, 7.48], [11.51, 4.23, 8.46], [9.27, 0.77, 8.88], [9.24, 5.88, 10.03], [11.66, 2.51, 10.31], [8.91, 1.73, 13.66], [10.18, 3.35, 11.93], [8.6, 4.43, 13.09], [11.06, 2.54, 14.68], [11.15, 0.01, 14.99], [8.86, 0.88, 16.11], [11.15, 4.33, 16.52], [8.85, 5.18, 17.53], [8.85, 2.61, 18.0], [11.12, 3.46, 19.02], [11.12, 0.89, 19.5], [8.85, 1.74, 20.49], [11.11, 5.2, 20.93], [0.82, 4.58, 12.4]]}, "run_times": ["search for forms and paths on the learned potential PET-MAD, 2 runs (143 atoms): 33 to 4,626 s each on 16 vCPUs (AMD EPYC, AMD EPYC 9755).", "r²SCAN relaxations of forms, paths and saddles in the DFT code, 51 runs (80 to 143 atoms): 183 to 1,880 s each on 8 vCPUs (AMD EPYC, AMD EPYC 9755, Intel Xeon, Intel Xeon 6975P-C).", "search for forms and paths on the learned potential PET-MAD, 14 runs (80 to 143 atoms): 3 to 2,347 s each on 8 vCPUs (AMD EPYC, AMD EPYC 9755, Intel Xeon).", "r²SCAN relaxations of forms, paths and saddles in the DFT code, 5 runs (143 atoms): 9 to 25 s each on one H100.", "force constants on the learned potential PET-MAD, from which DFT's optimiser starts, 4 runs (143 atoms): 51 to 95 s each on 8 vCPUs (AMD EPYC 9755).", "r²SCAN single point, with a search for lower electronic states, in the DFT code, 14 runs (143 to 432 atoms): 27 to 69 s each on one H100.", "PBEsol stresses of the perfect crystal, for its lattice, in the DFT code (3 atoms): 20 s on 16 vCPUs (AMD EPYC).", "PBEsol single point, with a search for lower electronic states, in the DFT code, 8 runs (143 to 432 atoms): 20 to 34 s each on one H100.", "RPBE stresses of the perfect crystal, for its lattice, in the DFT code (3 atoms): 19 s on 16 vCPUs (AMD EPYC).", "RPBE single point, with a search for lower electronic states, in the DFT code, 8 runs (143 to 432 atoms): 18 to 35 s each on one H100.", "r²SCAN single point, with a search for lower electronic states, in the DFT code (144 atoms): 28 s on one H200.", "r²SCAN single point, with a search for lower electronic states, in the DFT code, 7 runs (80 to 81 atoms): 231 to 427 s each on 8 vCPUs (AMD EPYC, AMD EPYC 9755).", "PBEsol single point, with a search for lower electronic states, in the DFT code, 4 runs (80 to 81 atoms): 130 to 169 s each on 8 vCPUs (AMD EPYC, AMD EPYC 9755, Intel Xeon).", "RPBE single point, with a search for lower electronic states, in the DFT code, 4 runs (80 to 81 atoms): 136 to 194 s each on 8 vCPUs (AMD EPYC, AMD EPYC 9755).", "r²SCAN relaxation (80 atoms): 69 s on 8 vCPUs (AMD EPYC).", "rev-vdW-DF2 stresses of the perfect crystal, for its lattice, in the DFT code (3 atoms): 36 s on 16 vCPUs (Intel Xeon).", "rev-vdW-DF2 single point, with a search for lower electronic states, in the DFT code, 2 runs (80 to 81 atoms): 119 to 162 s each on 8 vCPUs (AMD EPYC).", "r²SCAN relaxation (431 atoms): 20 s on one H100.", "rev-vdW-DF2 single point, with a search for lower electronic states, in the DFT code, 2 runs (431 to 432 atoms): 26 to 34 s each on one H100."]}